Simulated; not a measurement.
{"formula": "EuGa2Br8", "space_group": "C2/m", "property": "effective masses", "method": {"name": "r²SCAN+rVV10 without spin–orbit coupling or phonons, as the bare bands' conductivity masses, averaged over each edge's carriers at 300 K", "program": "The DFT code and BoltzTraP2 26.3.1", "known_error": "We have no test on magnets or on bands as narrow as its holes', whose masses depend strongly on the functional, and whose real carriers often hop as small polarons."}, "notes": ["A carrier's mass is the harmonic mean over directions.", "The distance to the next band is the least at one k-point, among the states within 0.1 eV of the edge.", "A density-of-states mass is that of one band with both spins which would hold as many carriers.", "Spin–orbit coupling on its heavy atoms can change the masses markedly.", "The moments are held in their order, which a real crystal may have lost at 300 K. Another order, even of nearly the same energy, can halve or double a heavy mass.", "Values are capped at 50 mₑ. A heavier mass is only rough, and the interpolation's noise can make it far too light.", "r²SCAN+rVV10 puts europium's filled 4f states too high, so the holes here may be theirs where a real crystal's aren't.", "The remaining notes are on the crystal's structure and ground state.", "r²SCAN can make the volume of a compound of divalent Eu 5% too small.", "r²SCAN puts europium's filled 4f states too high, so the real gap may be much wider than r²SCAN's.", "r²SCAN+rVV10 can choose the wrong magnetic order, or give one to a crystal that really has none."], "caution": "Some of these results are doubtful; see the notes after them.", "structure": {"cell": {"a": 13.364, "b": 8.057, "c": 7.052, "beta": 102.78}, "sites": [["Eu", "2a", 0, 0, 0], ["Ga", "4i", 0.1999, 0, 0.6737], ["Br", "4i", 0.1821, 0, 0.3325], ["Br", "4i", 0.3748, 0, 0.7937], ["Br", "8j", 0.1125, 0.2287, 0.768]], "relaxed_in": "r²SCAN+rVV10", "starting_structure": "a guess, made by putting other elements into another crystal's structure, and relaxing or resizing it with learned potentials"}, "values": {"electron_mass_mₑ": 0.45, "electron_masses_by_direction_mₑ": {"at 10° from the normal to the bc plane": 0.32, "at 10° from c": 0.54, "along b": 0.58}, "electron_density_of_states_mass_mₑ": 0.28, "effective_density_of_conduction_states_at_300_K_per_cm3": 3.8e+18, "conduction_bottom_at": "Γ", "distance_to_the_next_conduction_band_of_its_spin_eV": 0.68, "distance_to_the_conduction_bottom_of_the_other_spin_eV": 0.1, "hole_mass_mₑ": "over 50", "hole_masses_by_direction_mₑ": {"at 2° from c": "over 50", "at 2° from the normal to the bc plane": "over 50", "along b": "over 50"}, "hole_density_of_states_mass_mₑ": 34, "effective_density_of_valence_states_at_300_K_per_cm3": 5e+21, "valence_top_at": "Γ", "distance_to_the_next_valence_band_of_its_spin_eV": 0.0, "distance_to_the_valence_top_of_the_other_spin_eV": "over 3"}, "ground_state": {"method": "r²SCAN+rVV10", "program": "dft", "energy_above_hull_meV_per_atom": 8, "magnetic_order": "ferromagnetic", "kind_of_order_is_decided_in_this_method": false}, "notes_on_the_results": {"notes": ["Holes, whose edge lies at Γ: 330 mₑ at 2° from c, 840 at 2° from the normal to the bc plane and 1200 along b, with a harmonic mean of 590. Their density-of-states mass, that of one band with both spins which would hold as many carriers as all their valleys do, is 34.3 mₑ. At the edge's own wavevector, the next band of its spin lies 0.01 eV lower. Among the states within 0.1 eV of the edge, that vertical distance falls to zero. The other spin's edge lies about 3.03 eV lower.", "The gap of these bands, 0.46 eV, is well under HSE06's, 2.57, so their edges may be other states than the real ones, or have other shapes.", "The remaining notes are on the crystal's structure and ground state.", "The crystal's relaxation moved far from the starting structure.", "The magnetic order is undecided, since the lowest states are too close to rank with confidence. The spins lie 7.1 Å or more apart and hardly couple, so they would be paramagnetic at all but the lowest temperatures."]}, "run_times": {"this_property": ["r²SCAN+rVV10 single point with band energies, 7 runs (11 atoms, 144 k-points, spin-polarised): from 13 s (bands at 100 k-points) to 2.0 min (bands at 320 k-points) on 16 vCPUs, summing to 6.0 min.", "BoltzTraP2, band interpolation and Boltzmann transport (11 atoms, 9 bands, 476 irreducible k-points): 15 s on 4 vCPUs (AMD EPYC).", "Together these used 97 vCPU-minutes."]}}